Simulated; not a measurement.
{"material": "F-43m ZnTe(110) on Imma NiFe₂O₄(100) [spinel (110)]", "family": "junctions of semiconductors and insulators", "design": {"substrate": "NiFe2O4", "film": "ZnTe", "fit": 1}, "method": "One abrupt interface between two stoichiometric slabs in vacuum, at 0 K, with the film strained to the substrate. Indices are on the axes of each space group's standard setting. Each crystal was relaxed beforehand in r²SCAN+rVV10 in VASP. The learned potential PET-MAD ranked its faces and endings, and with D3 chose the arrangement, and but for magnetic metals and some other magnets set the film's thinning and inner displacements and each slab's far face, which DFT holds as they are. r²SCAN+rVV10 in our DFT code (PAW, 480 eV, dipole correction) relaxed up to 6 Å on each side of the interface, and the same atoms of each slab alone, for up to three pairs of endings. The values are those of the pair with the highest work of separation less the cost of its two cuts, which is the potential's less what the bare slabs gain in DFT. Band edges are those of the unstrained bulk crystals in HSE06, plus any spin–orbit shift from r²SCAN in VASP, lined up by the atoms' potentials in each slab's middle, and followed to the interface along any field there.", "check_against_measurements": {"summary": "The valence offsets were compared with published measurements on 103 pairs, whatever face was measured, and the conduction offsets on 40, many of them derived from measured gaps. They were 0.91 and 0.93 eV off (root mean square). Half of the valence offsets were within 0.38 eV, but 19 missed by over 1 eV, and the worst by 3.9 eV. Sorted afterwards, those with a face that is said to be made neutral by a partly filled plane, or with a warning of a field, did no better than predicting no change, and those with a gap of over 6 eV were about 1.2 eV off. The work and the dipole are unchecked. About a fifth of the library was added after this comparison: most of its magnets, ordered alloys and semimetals, every crystal of over 24 atoms, and those with Pr, Nd or a noble gas.", "properties": {"valence offset": {"bar": "missed, with a mean error in a change of 0.92 eV, against a bar of 0.35 and 1.76 for predicting no change", "least_change_taken_as_resolved": "0.95 eV"}, "conduction offset": {"bar": "missed, with a mean error in a change of 0.70 eV, against a bar of 0.35 and 1.42 for predicting no change", "least_change_taken_as_resolved": "0.95 eV"}}}, "known_limit": "Our DFT code often warns that a k-mesh, which is shifted off Γ, lacks the crystal's symmetry. For 107 bulk crystals with that warning, the HSE06 gaps were within 0.1 eV of VASP's. Its effect on the slabs is untested.", "warnings": ["HSE06 can miss a magnet's gap by over 1 eV. It makes those of iron(III)'s and chromium(III)'s oxides too wide, and those of manganese(II)'s compounds too narrow.", "NiFe₂O₄ is an ordered cell, which stands for a crystal whose mixed atoms are usually disordered.", "Nothing tests how far the two crystals would react in time, or whether this interface could be grown. Other faces, endings or oxygen contents can give very different values."], "caution": "Some of these results are doubtful; see the notes after them.", "substrate": {"formula": "NiFe2O4", "space_group": "Imma", "lattice_lengths_A": [5.864, 5.865, 8.24], "face": "(100)", "cells_in_the_ending": 1, "outer_planes_before_relaxing": "FeO₂, Ni₂Fe₂O₄ at 1.5 Å, Fe₂O₄ at 3.0 Å (the cut goes through a plane of Fe₂O₄, and leaves it partly filled, with FeO₂)", "on_the_relaxed_bare_face": "each element's outermost atom lies at a depth of 0.0 Å for O, 0.2 Å for Fe and 1.5 Å for Ni", "hse06_gap_eV": 2.51, "r2scan_rvv10_gap_without_spin_orbit_coupling_eV": 0.65, "spin_orbit_coupling_included": false, "bare_ionisation_energy_eV": 6.81, "bare_electron_affinity_eV": 4.3}, "film": {"formula": "ZnTe", "space_group": "F-43m", "lattice_lengths_A": [6.085, 6.085, 6.085], "face": "(110)", "cells_in_the_ending": 1, "outer_planes_before_relaxing": "ZnTe, ZnTe at 2.2 Å", "on_the_relaxed_bare_face": "each element's outermost atom lies at a depth of 0.0 Å for Te and 0.8 Å for Zn", "note": "The lattice lengths are the unstrained crystal's, and the bare levels the strained film's.", "hse06_gap_eV": 2.03, "r2scan_rvv10_gap_without_spin_orbit_coupling_eV": 1.83, "spin_orbit_coupling_included": true, "bare_ionisation_energy_eV": 5.33, "bare_electron_affinity_eV": 3.3}, "fit": "2 cells of ZnTe(110) on 1 of NiFe₂O₄(100), with [001] along [010], in 48.3 Å² and 148 atoms; the film is strained by −3.6% and −4.2% in the plane and +3.1% along its normal", "values": {"valence_offset_eV": 1.22, "conduction_offset_eV": 0.74, "work_of_separation_J_per_m2": 1.11, "shortest_distance_across_A": 1.97, "interface_dipole_eV": -0.26, "alignment": "staggered (type II), with the lower conduction edge in NiFe₂O₄ and the higher valence edge in ZnTe"}, "standard_errors": {}, "definitions": {"valence_offset_eV": "The film's valence edge less the substrate's.", "conduction_offset_eV": "The film's conduction edge less the substrate's.", "work_of_separation_J_per_m2": "The energy to part the interface into two relaxed slabs, with the film still strained.", "shortest_distance_across_A": "The shortest distance between an atom of the substrate and one of the film.", "interface_dipole_eV": "How far joining raises the film's levels against the substrate's, from where a common vacuum level puts them."}, "search": ["the learned potential PET-MAD, with D3's dispersion, relaxed 32 placings, and has a work of separation of 1.09 J/m² for this one", "NiFe₂O₄ ends, before relaxing and in one cell of its face, in FeO₂, Ni₂Fe₂O₄ at 1.5 Å, Fe₂O₄ at 3.0 Å (the cut goes through a plane of Fe₂O₄, and leaves it partly filled, with FeO₂)", "ZnTe ends, before relaxing and in one cell of its face, in ZnTe, ZnTe at 2.2 Å", "NiFe₂O₄'s indices are on its ordered cell's axes, and its (100) is the (110) face of its parent spinel", "the potential has no spin, and was given Mg in place of Ni and Ga in place of Fe"], "other_endings": [], "bonding": "shortest distance across 1.97 Å (Zn–O, the film's atom first); contacts within 1.17 times their covalent radii and 0.7 Å of both atoms' shortest: Zn–O 4.1 per nm² at 1.97–1.99 Å, Te–Fe 2.1 per nm² at 2.86 Å", "magnetism": ["bulk NiFe₂O₄ is ferrimagnetic, with 1.5 µB on Ni, 4.0 µB on Fe and 3.8 µB on Fe (opposed) and 2.0 µB for each formula unit, which came lowest from 7 collinear starts in VASP's r²SCAN before it was relaxed, by 57 meV for each magnetic atom; longer and non-collinear orders weren't tried, and the real crystal's may differ", "in our DFT code's spheres, which differ from VASP's, its magnetic atoms nearest the interface have 3.5 µB on Fe, against 3.4 µB on Fe at the bare face; inside the slab they have 3.5 to 3.8 µB on Fe and 1.6 µB on Ni", "with spins started as in the bulk, the joined cell has 32.0 µB, and its parts 32.0"], "moments_of_the_structures_atoms_bohr_magnetons": [0.06, 3.33, 0.25, 1.54, 1.54, -3.25, -3.5, 0.04, 0.06, 0.04, 0.06, 0.04, 0.11, 3.68, 3.72, -0.02, 0.1, 1.55, 1.55, -3.53, -3.49, 0.12, 0.06, 0.12, 0.06, 0.04, 0.04, 3.8, 3.8, 0.04, 0.02, 1.55, 1.55, -3.53, -3.53, 0.1, 0.11, 0.1, 0.11, 0.04, 0.04, 3.81, 3.81, 0.04, 0.04, 1.55, 1.55, -3.53, -3.53, 0.11, 0.1, 0.11, 0.1, 0.04, 0.04, 3.81, 3.81, 0.04, 0.04, 1.55, 1.55, -3.53, -3.53, 0.11, 0.1, 0.11, 0.1, 0.04, 0.04, 3.81, 3.81, 0.04, 0.04, 1.55, 1.55, -3.53, -3.53, 0.1, 0.11, 0.1, 0.11, 0.03, 0.05, 3.8, 3.8, 0.04, 0.05, 1.55, 1.55, -3.54, -3.52, 0.12, 0.06, 0.12, 0.06, 0.08, -0.01, 3.75, 3.68, 0.12, 0.05, 1.53, 1.52, -3.4, -3.44, 0.01, 0.09, 0.01, 0.07, 0.2, 3.51, 0.04, 0.0, 0.0, 0.0, 0.0, 0.0, 0.0, 0.0, 0.0, 0.0, 0.0, 0.0, 0.0, 0.0, 0.0, 0.0, 0.0, 0.01, 0.03, 0.0, -0.0, -0.0, 0.0, 0.0, -0.0, -0.0, 0.0, 0.0, -0.0, -0.0, 0.0, 0.0, -0.0, -0.0, 0.01, 0.0, -0.01], "structure": {"cell_A": [[5.865, 0.0, 0.0], [0.0, 8.24, 0.0], [0.0, 0.0, 56.0]], "symbols": "O Fe O Ni Ni Fe Fe O O O O O O Fe Fe O O Ni Ni Fe Fe O O O O O O Fe Fe O O Ni Ni Fe Fe O O O O O O Fe Fe O O Ni Ni Fe Fe O O O O O O Fe Fe O O Ni Ni Fe Fe O O O O O O Fe Fe O O Ni Ni Fe Fe O O O O O O Fe Fe O O Ni Ni Fe Fe O O O O O O Fe Fe O O Ni Ni Fe Fe O O O O O Fe O Zn Te Zn Te Zn Te Zn Te Zn Te Zn Te Zn Te Zn Te Zn Te Zn Te Zn Te Zn Te Zn Te Zn Te Zn Te Zn Te Zn Te Zn Te", "substrate_atoms": 112, "positions_from_the_learned_potential_A": [[1.46, 0.15, 6.54], [1.47, 1.89, 6.79], [1.47, 3.67, 6.64], [2.81, 4.22, 8.05], [0.12, 4.22, 8.05], [4.4, 1.18, 8.48], [1.46, 7.28, 8.03], [2.94, 6.17, 8.13], [2.91, 2.11, 8.13], [5.85, 6.17, 8.13], [0.02, 2.11, 8.13], [4.4, 4.18, 9.36], [1.46, 4.0, 9.53], [4.4, 6.18, 9.37], [1.46, 2.09, 9.64], [4.4, 8.12, 9.66], [1.47, 0.17, 9.6], [0.02, 8.2, 11.04], [2.91, 8.2, 11.04], [1.47, 5.12, 11.02], [4.4, 3.23, 10.99], [0.06, 2.06, 11.03], [5.75, 6.16, 11.02], [2.88, 2.06, 11.03], [3.04, 6.16, 11.02], [1.47, 0.07, 12.43], [4.4, 8.17, 12.43], [1.47, 2.06, 12.49], [4.4, 6.18, 12.49], [1.47, 4.05, 12.54], [4.4, 4.19, 12.54], [2.93, 4.12, 13.95], [5.87, 4.12, 13.95], [4.4, 1.01, 13.95], [1.47, 7.23, 13.95], [3.01, 6.16, 13.95], [2.85, 2.08, 13.95], [5.79, 6.16, 13.95], [0.08, 2.08, 13.95], [4.4, 4.19, 15.36], [1.47, 4.05, 15.36], [4.4, 6.18, 15.42], [1.47, 2.06, 15.42], [4.4, 8.17, 15.48], [1.47, 0.07, 15.48], [0.0, 0.0, 16.88], [2.93, 0.0, 16.88], [1.47, 5.13, 16.88], [4.4, 3.11, 16.88], [0.08, 2.04, 16.88], [5.79, 6.2, 16.88], [2.85, 2.04, 16.88], [3.01, 6.2, 16.88], [1.47, 0.07, 18.29], [4.4, 8.17, 18.29], [1.47, 2.06, 18.35], [4.4, 6.18, 18.35], [1.47, 4.05, 18.41], [4.4, 4.19, 18.41], [2.93, 4.12, 19.82], [0.0, 4.12, 19.82], [4.4, 1.01, 19.82], [1.47, 7.23, 19.82], [3.01, 6.16, 19.82], [2.85, 2.08, 19.82], [5.79, 6.16, 19.82], [0.08, 2.08, 19.82], [4.4, 4.19, 21.22], [1.47, 4.05, 21.22], [4.4, 6.18, 21.28], [1.47, 2.06, 21.28], [4.4, 8.17, 21.34], [1.47, 0.07, 21.34], [0.0, 0.0, 22.75], [2.93, 0.0, 22.75], [1.47, 5.13, 22.75], [4.4, 3.11, 22.75], [0.08, 2.04, 22.75], [5.79, 6.2, 22.75], [2.85, 2.04, 22.75], [3.01, 6.2, 22.75], [1.47, 0.07, 24.16], [4.4, 8.17, 24.16], [1.47, 2.06, 24.21], [4.4, 6.18, 24.21], [1.47, 4.05, 24.27], [4.4, 4.19, 24.27], [2.93, 4.1, 25.67], [0.01, 4.1, 25.67], [4.4, 1.0, 25.67], [1.46, 7.31, 25.7], [3.0, 6.18, 25.65], [2.82, 2.05, 25.69], [5.8, 6.18, 25.65], [0.11, 2.05, 25.69], [4.4, 4.27, 27.06], [1.46, 4.03, 27.15], [4.4, 6.21, 27.02], [1.46, 2.06, 27.28], [4.41, 8.13, 27.18], [1.45, 0.04, 27.32], [5.78, 0.06, 28.66], [3.01, 0.04, 28.58], [1.45, 5.17, 28.57], [4.4, 3.07, 28.48], [0.01, 2.02, 28.52], [5.77, 6.19, 28.53], [2.91, 2.01, 28.54], [3.0, 6.18, 28.5], [4.35, 7.73, 30.12], [4.39, 5.9, 29.82], [4.35, 4.09, 30.08], [2.71, 7.45, 48.67], [1.46, 1.27, 49.46], [0.3, 1.26, 47.11], [4.59, 7.44, 46.94], [3.19, 7.44, 44.74], [1.63, 1.26, 44.81], [0.28, 1.26, 42.56], [4.6, 7.44, 42.56], [3.21, 7.44, 40.34], [1.66, 1.26, 40.34], [0.28, 1.26, 38.12], [4.6, 7.44, 38.12], [3.18, 7.44, 35.95], [1.66, 1.28, 35.92], [0.34, 1.26, 33.66], [4.64, 7.44, 33.81], [3.19, 7.79, 31.73], [1.48, 1.36, 31.36], [2.71, 3.33, 48.67], [1.46, 5.39, 49.46], [0.3, 5.38, 47.11], [4.59, 3.32, 46.94], [3.19, 3.32, 44.74], [1.63, 5.38, 44.81], [0.28, 5.38, 42.56], [4.6, 3.32, 42.56], [3.21, 3.32, 40.34], [1.66, 5.38, 40.34], [0.28, 5.38, 38.12], [4.6, 3.32, 38.12], [3.22, 3.33, 35.91], [1.65, 5.37, 35.88], [0.23, 5.32, 33.66], [4.56, 3.28, 33.68], [3.13, 3.36, 31.47], [1.59, 5.51, 31.37]], "relaxed_positions_A": [[1.46, 0.15, 6.54], [1.47, 1.89, 6.79], [1.47, 3.67, 6.64], [2.81, 4.22, 8.05], [0.12, 4.22, 8.05], [4.4, 1.18, 8.48], [1.46, 7.28, 8.03], [2.94, 6.17, 8.13], [2.91, 2.11, 8.13], [5.85, 6.17, 8.13], [0.02, 2.11, 8.13], [4.4, 4.18, 9.36], [1.46, 4.0, 9.53], [4.4, 6.18, 9.37], [1.46, 2.09, 9.64], [4.4, 8.12, 9.66], [1.47, 0.17, 9.6], [0.02, 8.2, 11.04], [2.91, 8.2, 11.04], [1.47, 5.12, 11.02], [4.4, 3.23, 10.99], [0.06, 2.06, 11.03], [5.75, 6.16, 11.02], [2.88, 2.06, 11.03], [3.04, 6.16, 11.02], [1.47, 0.07, 12.43], [4.4, 8.17, 12.43], [1.47, 2.06, 12.49], [4.4, 6.18, 12.49], [1.47, 4.05, 12.54], [4.4, 4.19, 12.54], [2.93, 4.12, 13.95], [5.87, 4.12, 13.95], [4.4, 1.01, 13.95], [1.47, 7.23, 13.95], [3.01, 6.16, 13.95], [2.85, 2.08, 13.95], [5.79, 6.16, 13.95], [0.08, 2.08, 13.95], [4.4, 4.19, 15.36], [1.47, 4.05, 15.36], [4.4, 6.18, 15.42], [1.47, 2.06, 15.42], [4.4, 8.17, 15.48], [1.47, 0.07, 15.48], [0.0, 0.0, 16.88], [2.93, 0.0, 16.88], [1.47, 5.13, 16.88], [4.4, 3.11, 16.88], [0.08, 2.04, 16.88], [5.79, 6.2, 16.88], [2.85, 2.04, 16.88], [3.01, 6.2, 16.88], [1.47, 0.07, 18.29], [4.4, 8.17, 18.29], [1.47, 2.06, 18.35], [4.4, 6.18, 18.35], [1.47, 4.05, 18.41], [4.4, 4.19, 18.41], [2.93, 4.12, 19.82], [0.0, 4.12, 19.82], [4.4, 1.01, 19.82], [1.47, 7.23, 19.82], [3.01, 6.16, 19.82], [2.85, 2.08, 19.82], [5.79, 6.16, 19.82], [0.08, 2.08, 19.82], [4.4, 4.19, 21.22], [1.47, 4.05, 21.22], [4.4, 6.18, 21.28], [1.47, 2.06, 21.28], [4.4, 8.17, 21.34], [1.47, 0.07, 21.34], [0.0, 0.0, 22.75], [2.93, 0.0, 22.75], [1.47, 5.13, 22.75], [4.4, 3.11, 22.75], [0.08, 2.04, 22.75], [5.79, 6.2, 22.75], [2.85, 2.04, 22.75], [3.01, 6.2, 22.75], [1.47, 0.07, 24.16], [4.4, 8.17, 24.16], [1.47, 2.06, 24.21], [4.4, 6.18, 24.21], [1.47, 4.05, 24.27], [4.4, 4.19, 24.27], [2.93, 4.1, 25.68], [0.01, 4.1, 25.68], [4.4, 1.04, 25.67], [1.46, 7.27, 25.7], [2.98, 6.17, 25.66], [2.84, 2.07, 25.67], [5.81, 6.16, 25.66], [0.09, 2.07, 25.67], [4.41, 4.2, 27.07], [1.47, 4.04, 27.15], [4.39, 6.16, 27.04], [1.47, 2.05, 27.29], [4.41, 8.14, 27.19], [1.46, 0.04, 27.3], [5.8, 0.03, 28.64], [2.99, -0.0, 28.59], [1.48, 5.19, 28.58], [4.4, 3.04, 28.56], [0.01, 1.99, 28.51], [5.81, 6.21, 28.54], [2.92, 1.96, 28.53], [3.02, 6.18, 28.54], [4.35, 7.81, 30.11], [4.47, 5.94, 29.9], [4.3, 4.11, 30.11], [2.7, 7.45, 48.69], [1.45, 1.27, 49.48], [0.3, 1.27, 47.13], [4.59, 7.45, 46.96], [3.18, 7.45, 44.76], [1.62, 1.27, 44.83], [0.27, 1.26, 42.58], [4.59, 7.44, 42.58], [3.2, 7.44, 40.36], [1.66, 1.26, 40.36], [0.27, 1.26, 38.14], [4.59, 7.44, 38.14], [3.17, 7.46, 35.96], [1.64, 1.29, 35.91], [0.34, 1.26, 33.63], [4.61, 7.46, 33.79], [3.17, 7.8, 31.69], [1.45, 1.36, 31.27], [2.7, 3.33, 48.69], [1.45, 5.39, 49.48], [0.3, 5.39, 47.13], [4.59, 3.33, 46.96], [3.18, 3.33, 44.76], [1.62, 5.39, 44.83], [0.27, 5.38, 42.58], [4.59, 3.32, 42.58], [3.2, 3.32, 40.36], [1.66, 5.38, 40.36], [0.27, 5.38, 38.14], [4.59, 3.32, 38.14], [3.22, 3.33, 35.92], [1.64, 5.38, 35.91], [0.22, 5.34, 33.7], [4.55, 3.28, 33.68], [3.09, 3.37, 31.5], [1.56, 5.54, 31.41]], "largest_force_eV_per_A": 0.062}, "notes_on_the_results": {"warnings": ["NiFe₂O₄'s bare levels, and so the dipole, are those of its partly filled plane, and may be far from a real surface's. So may the line-up, where the crystals hardly bond."]}, "run_times": ["structure search with the learned potential PET-MAD and D3 (148 atoms): 390 s on 16 vCPUs (AMD EPYC).", "r²SCAN+rVV10 potentials and edges of a bulk crystal in our DFT code, 2 runs (2 to 14 atoms): 4 to 14 s each on 16 vCPUs (AMD EPYC).", "HSE06 band edges of a bulk crystal in our DFT code, 2 runs (2 to 14 atoms): 26 to 34 s each on 16 vCPUs (AMD EPYC, Intel Xeon).", "r²SCAN+rVV10 relaxation of a slab in our DFT code, 3 runs (36 to 148 atoms): 20 to 2,047 s each on 16 vCPUs (AMD EPYC, Intel Xeon).", "r²SCAN+rVV10 single point of a slab in our DFT code (148 atoms): 574 s on 60 vCPUs (AMD EPYC).", "r²SCAN+rVV10 single point of a slab in our DFT code, 2 runs (36 to 112 atoms): 33 to 289 s each on 16 vCPUs (Intel Xeon)."]}